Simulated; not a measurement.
{"what": "One F atom of 25 eV hits Si(100)-(2×1), with one F on each dimer atom, along the normal, as an ion from a plasma would", "aimed_at": "point 1 of an evenly scattered sequence", "series": "Other records change one of the energy, the projectile, the angle, the aim and the surface.", "method": "Born–Oppenheimer dynamics on r²SCAN forces from plane-wave PAW DFT in VASP, at a cutoff of 400 eV, with the PAW files Si_GW, H_GW and F_GW_new, the Γ point, Gaussian smearing of 0.08 eV and no dipole correction. Our script moved the atoms by velocity Verlet, with a varying time step. The slab was relaxed in r²SCAN, to forces of 0.02 eV/Å, and starts at rest, with no thermal or zero-point motion. The F arrives as a neutral atom with 25 eV far from the surface, and stands for an ion that has been neutralised on its way in. It starts spin-polarised, and the total spin is free to change. The atoms at the slab's back are on weak springs, with friction and a mass of at least 16 daltons, so that they take up the shock as a deep solid would. Atoms over 6.1 Å to the side of the first contact have a weaker friction, which takes up what would have spread sideways, unless the projectile has touched them or they're off their sites. Spin-polarised states are tried as atoms come loose. They're also tried every 70 steps while a bond is broken. If a trial's state is lower, and the atom or group that gains the moment is loose, that gets the difference back as motion, having been pulled back by too high a state. Otherwise the difference is lost. Whatever comes clear of the slab is taken out of the cell, and its energy is corrected for the rest of its way by calculating it and the slab apart. The run ends 60 fs after the last atom had 1 eV or was on its way out, or at a limit of time or steps. It goes on for up to 510 fs after the hardest collision while a halogen, or a projectile heavier than He, is driven in and most of the energy is potential, since it may then rebound. If a bond has changed, an atom other than H is over 2 Å from its place, or the slab has gained or lost an atom, it's then relaxed with its back held, which is a sudden quench.", "surface": "The slab was cut from the bulk crystal, with 7 atomic layers and an H-capped back. The lowest 2 layers and their H are held. For this impact it was repeated sideways, to 2 times the area and thickened by 2.7 Å of its crystal. The cell is Si₁₄₄F₁₆H₃₂, over 236 Å², and 13.2 Å thick. Here only 64 atoms count as its back, and the rest are free.", "known_errors": "This is one trajectory, and no yield or mean. The first collision changes smoothly with the aim and the energy, but what leaves and what damage stays can change wholly with a shift of a few tenths of an Å, as a real surface's vibrations would bring. The surface is undamaged, where one under a plasma is soon disordered. The electrons stay in their ground state, so an ion's neutralisation energy and any heating of the electrons are left out. Along the part of its path that lies no more than 1 Å outside the slab, Lindhard and Scharff's formula puts the projectile's loss to them at 2.4 eV (9% of its energy), which is only a rough guide for so slow an atom. The usual cells' sizes and frictions were tested with the learned potential NEP89 and a ZBL repulsion, on 780 impacts of Ar at 25 to 75 eV on 13 surfaces, against cells of about 800 to 1,500 atoms, which for the amorphous ones were wider but no deeper. The projectile's fate was the same in 97%, and the energy that it kept differed by a mean 0.4% of the impact's. Where either cell lost an atom off its top, both lost as many in about 70%. The counts of broken bonds differed by 28% of their mean. This sort of impact hasn't been checked against measurements.", "depths": "Depths count down from the host's top, which is the highest atom of its own elements in the slab at rest, outside any loose molecule, and are negative above that. Bonds are judged by distance.", "first_atoms_near_the_line_of_flight_in_r²SCAN": [{"atom": "Si", "depth_Å": 2.46, "off_the_line_by_Å": 1.31, "bonded_to": "4 Si", "its_shortest_bond_Å": 2.37}, {"atom": "Si", "depth_Å": 3.85, "off_the_line_by_Å": 0.63, "bonded_to": "4 Si", "its_shortest_bond_Å": 2.37}, {"atom": "Si", "depth_Å": 5.28, "off_the_line_by_Å": 1.89, "bonded_to": "4 Si", "its_shortest_bond_Å": 2.34}, {"atom": "Si", "depth_Å": 8.01, "off_the_line_by_Å": 1.31, "bonded_to": "4 Si", "its_shortest_bond_Å": 2.34}], "outcome_in_r²SCAN": "The F hasn't left by the end, when it's 3.1 Å beneath the host's top, with 0.0 eV of kinetic energy. Knocked out through the back: Si. The impact reaches the slab's back, so the slab wasn't relaxed.", "the_trajectory_in_r²SCAN": {"fs": 552, "steps": 314, "the_projectile's_greatest_depth_Å": 3.64, "its_closest_approaches_Å": {"F": 2.1, "Si": 1.12}, "falls_to_a_lower_electronic_state": ["0.03 eV at 46 fs", "0.14 eV at 144 fs, of which 0.14 went back into motion"], "what_came_clear": [{"what": "Si", "through": "the back", "clear_after_fs": 163, "from_depths_Å": [8.0], "kinetic_energy_far_away_eV": 5.42, "degrees_from_the_normal": 11, "cost_of_the_rest_of_its_way_when_taken_out_eV": 0.1}], "greatest_kinetic_energy_of_one_of_the_slab's_atoms_eV": {"Si": {"in_the_trajectory": 21.93, "from_a_head-on_collision_of_two_free_atoms": 24.07}, "F": {"in_the_trajectory": 0.25, "from_a_head-on_collision_of_two_free_atoms": 25.0}}, "where_the_energy_is_at_the_end_eV": {"the_motion_of_all_that_left": 5.42, "the_motion_of_all_that_stayed": 2.55, "potential_energy": 9.37, "taken_up_by_friction": 7.69, "lost_in_changes_of_electronic_state": 0.09, "lost_by_the_total's_error": -0.11}, "some_steps": {"columns": ["fs", "the projectile's depth, Å", "its kinetic energy, eV", "its nearest atom, Å", "the slab's kinetic energy, eV", "the potential energy, eV"], "rows": [[0.6, -3.48, 25.24, "F 2.86", 0.0, -0.24], [4.5, -2.85, 25.23, "F 2.47", 0.0, -0.25], [8.4, -2.22, 25.25, "F 2.20", 0.01, -0.24], [12.4, -1.59, 25.36, "F 2.10", 0.02, -0.36], [16.3, -0.96, 25.88, "F 2.19", 0.04, -0.9], [20.1, -0.33, 26.87, "F 2.46", 0.1, -1.93], [23.9, 0.3, 27.26, "Si 2.48", 0.13, -2.34], [27.7, 0.93, 26.97, "Si 1.98", 0.14, -2.06], [41.4, 2.94, 5.68, "Si 1.12", 7.83, 11.68], [58.6, 2.86, 1.18, "Si 2.00", 21.18, 2.6], [213.6, 3.59, 0.17, "Si 2.01", 3.26, 12.4], [344.8, 2.29, 0.06, "Si 1.50", 3.75, 10.6], [542.8, 3.03, 0.02, "Si 1.70", 2.51, 9.49]]}}, "the_hardest_collision": {"about": "The step with the greatest force on the projectile, before anything had left. Its potential energy counts from the slab at rest and the projectile far away, and is a single point in each method on r²SCAN's structures. ", "fs": 41.4, "depth_Å": 2.94, "nearest_atom": "Si", "distance_Å": 1.12, "r²SCAN_force_eV_per_Å": 69.1, "the_projectile's_kinetic_energy_eV": 5.68, "potential_energy_eV": {"r²SCAN": 11.68, "r²SCAN+rVV10": 11.58, "PBEsol": 11.04, "RPBE": 12.39}, "the_methods'_spread": "1.35 eV, which is 5% of the impact's energy", "potential_energy_in_tests_eV": {"r²SCAN with a cutoff of 600 eV": 11.53}}, "starting_structure": {"about": "36 atoms at and beneath the first contact, relaxed in r²SCAN. All places are in Cartesian Å, with x and y from the aim, and z from the host's top. The line of flight crosses x = y = 0 at z = 3.50.", "cell": [[10.872, 10.872, 0.0], [-10.872, 10.872, 0.0], [0.0, 0.0, 27.2]], "r²SCAN_gap_on_these_k-points_eV": 1.16, "atoms": ["F -2.00 1.12 1.52", "F 0.72 3.84 1.52", "F -4.72 -1.60 1.52", "F 0.96 -1.85 1.51", "F 3.68 0.87 1.51", "F -1.75 -4.56 1.51", "Si 1.35 -2.23 0.00", "Si -2.38 1.50 0.00", "Si 4.07 0.49 0.00", "Si 0.34 4.22 0.00", "Si 3.06 -3.94 0.00", "Si -1.37 -4.94 0.00", "Si -4.09 3.21 0.00", "Si -5.09 -1.22 0.00", "Si -0.57 2.41 -1.19", "Si -3.29 -0.31 -1.19", "Si 2.26 -0.42 -1.20", "Si -0.45 -3.14 -1.20", "Si 4.98 2.30 -1.20", "Si 2.15 5.13 -1.20", "Si 0.85 1.00 -2.46", "Si -1.87 -1.72 -2.46", "Si 3.56 3.71 -2.46", "Si 3.57 -1.73 -2.67", "Si -1.87 3.71 -2.67", "Si 0.85 -4.44 -2.67", "Si -4.59 0.99 -2.67", "Si -0.51 -0.37 -3.85", "Si 2.21 2.35 -3.85", "Si -3.23 -3.08 -3.85", "Si 2.21 -3.08 -4.00", "Si -3.23 2.35 -4.00", "Si 0.83 -1.70 -5.28", "Si -1.84 0.97 -5.28", "Si 3.55 1.02 -5.28", "Si 0.88 3.69 -5.28"]}, "run_times": ["r²SCAN relaxation in VASP (192 atoms): 1,748 s on 32 vCPUs (AMD EPYC).", "single points of a free atom or molecule in VASP, in several spin states (r²SCAN), 3 runs (1 atoms): 36 to 84 s each on 16 vCPUs (AMD EPYC, Intel Xeon).", "a leg of a r²SCAN trajectory in VASP, 11 runs (193 atoms): 4,720 to 11,010 s each on 32 vCPUs (AMD EPYC, Intel Xeon).", "single points in VASP (r²SCAN, r²SCAN+rVV10, PBEsol, RPBE), 2 runs (192 to 193 atoms): 531 to 603 s each on 32 vCPUs (AMD EPYC, Intel Xeon).", "single points of a free atom or molecule in VASP, in several spin states (r²SCAN, r²SCAN+rVV10, PBEsol, RPBE) (1 atoms): 267 s on 16 vCPUs (AMD EPYC).", "r²SCAN single point in VASP, with Bader's charges by critic2 (192 atoms): 302 s on 32 vCPUs (Intel Xeon).", "single point in VASP (r²SCAN), 2 runs (192 to 193 atoms): 310 to 500 s each on 32 vCPUs (AMD EPYC)."]}